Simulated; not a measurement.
{"material": "R-3 MgPdF₆(01-12) on P2/c ScTaO₄(010)", "family": "junctions of semiconductors and insulators", "design": {"substrate": "ScTaO4", "film": "MgPdF6", "fit": 1}, "method": "One abrupt interface between two stoichiometric slabs in vacuum, at 0 K, with the film strained to the substrate. Indices are on the axes of each space group's standard setting. Each crystal was relaxed beforehand in r²SCAN+rVV10 in VASP. The learned potential PET-MAD ranked its faces and endings, and with D3 chose the arrangement, and but for magnetic metals and some other magnets set the film's thinning and inner displacements and each slab's far face, which DFT holds as they are. r²SCAN+rVV10 in our DFT code (PAW, 480 eV, dipole correction) relaxed up to 6 Å on each side of the interface, and the same atoms of each slab alone, for up to three pairs of endings. The values are those of the pair with the highest work of separation less the cost of its two cuts, which is the potential's less what the bare slabs gain in DFT. Band edges are those of the unstrained bulk crystals in HSE06, plus any spin–orbit shift from r²SCAN in VASP, lined up by the atoms' potentials in each slab's middle, and followed to the interface along any field there.", "check_against_measurements": {"summary": "The valence offsets were compared with published measurements on 103 pairs, whatever face was measured, and the conduction offsets on 40, many of them derived from measured gaps. They were 0.91 and 0.93 eV off (root mean square). Half of the valence offsets were within 0.38 eV, but 19 missed by over 1 eV, and the worst by 3.9 eV. Sorted afterwards, those with a face that is said to be made neutral by a partly filled plane, or with a warning of a field, did no better than predicting no change, and those with a gap of over 6 eV were about 1.2 eV off. The work and the dipole are unchecked. About a fifth of the library was added after this comparison: most of its magnets, ordered alloys and semimetals, every crystal of over 24 atoms, and those with Pr, Nd or a noble gas.", "properties": {"valence offset": {"bar": "missed, with a mean error in a change of 0.92 eV, against a bar of 0.35 and 1.76 for predicting no change", "least_change_taken_as_resolved": "0.95 eV"}, "conduction offset": {"bar": "missed, with a mean error in a change of 0.70 eV, against a bar of 0.35 and 1.42 for predicting no change", "least_change_taken_as_resolved": "0.95 eV"}}}, "known_limit": "Our DFT code often warns that a k-mesh, which is shifted off Γ, lacks the crystal's symmetry. For 107 bulk crystals with that warning, the HSE06 gaps were within 0.1 eV of VASP's. Its effect on the slabs is untested.", "warnings": ["Nothing tests how far the two crystals would react in time, or whether this interface could be grown. Other faces, endings or oxygen contents can give very different values."], "caution": "Some of these results are doubtful; see the notes after them.", "substrate": {"formula": "ScTaO4", "space_group": "P2/c", "lattice_lengths_A": [4.803, 5.675, 5.108], "face": "(010)", "cells_in_the_ending": 1, "outer_planes_before_relaxing": "O₂, Sc at 0.4 Å, Ta at 1.2 Å, O₂ at 1.6 Å", "on_the_relaxed_bare_face": "each element's outermost atom lies at a depth of 0.0 Å for O, 0.6 Å for Sc and 1.1 Å for Ta", "hse06_gap_eV": 5.79, "r2scan_rvv10_gap_without_spin_orbit_coupling_eV": 4.66, "spin_orbit_coupling_included": true, "bare_ionisation_energy_eV": 8.11, "bare_electron_affinity_eV": 2.31}, "film": {"formula": "MgPdF6", "space_group": "R-3", "lattice_lengths_A": [4.859, 4.859, 13.521], "face": "(01-12)", "cells_in_the_ending": 1, "outer_planes_before_relaxing": "F, F₂ at 1.2 Å, MgPd at 1.8 Å, F₂ at 2.3 Å (the cut goes through a plane of F₂, and leaves it partly filled, with F)", "on_the_relaxed_bare_face": "each element's outermost atom lies at a depth of 0.0 Å for F, 1.7 Å for Pd and 1.9 Å for Mg", "note": "The lattice lengths are the unstrained crystal's, and the bare levels the strained film's.", "hse06_gap_eV": 4.24, "r2scan_rvv10_gap_without_spin_orbit_coupling_eV": 2.47, "spin_orbit_coupling_included": true, "bare_ionisation_energy_eV": 11.09, "bare_electron_affinity_eV": 6.86}, "fit": "1 cell of MgPdF₆(01-12) on 1 of ScTaO₄(010), with [2-1-10] along [100], in 24.5 Å² and 96 atoms; the film is strained by −0.7% and −4.3% in the plane and +0.5% along its normal", "values": {"valence_offset_eV": -1.5, "conduction_offset_eV": -3.06, "work_of_separation_J_per_m2": 0.86, "shortest_distance_across_A": 2.11, "interface_dipole_eV": 1.48, "alignment": "staggered (type II), with the lower conduction edge in MgPdF₆ and the higher valence edge in ScTaO₄"}, "standard_errors": {}, "definitions": {"valence_offset_eV": "The film's valence edge less the substrate's.", "conduction_offset_eV": "The film's conduction edge less the substrate's.", "work_of_separation_J_per_m2": "The energy to part the interface into two relaxed slabs, with the film still strained.", "shortest_distance_across_A": "The shortest distance between an atom of the substrate and one of the film.", "interface_dipole_eV": "How far joining raises the film's levels against the substrate's, from where a common vacuum level puts them."}, "search": ["the learned potential PET-MAD, with D3's dispersion, relaxed 32 placings, and has a work of separation of 1.03 J/m² for this one", "ScTaO₄ ends, before relaxing and in one cell of its face, in O₂, Sc at 0.4 Å, Ta at 1.2 Å, O₂ at 1.6 Å", "MgPdF₆ ends, before relaxing and in one cell of its face, in F, F₂ at 1.2 Å, MgPd at 1.8 Å, F₂ at 2.3 Å (the cut goes through a plane of F₂, and leaves it partly filled, with F)"], "other_endings": [], "bonding": "shortest distance across 2.11 Å (Mg–O, the film's atom first); contacts within 1.17 times their covalent radii and 0.7 Å of both atoms' shortest: Mg–O 4.1 per nm² at 2.11 Å, F–Sc 8.2 per nm² at 2.24–2.29 Å", "structure": {"cell_A": [[4.803, 0.0, 0.0], [0.13, 5.107, 0.0], [0.0, 0.0, 57.6]], "symbols": "O O Sc Ta O O O O Ta Sc O O O O Sc Ta O O O O Ta Sc O O O O Sc Ta O O O O Ta Sc O O O O Sc Ta O O O O Ta Sc O O F F F Mg Pd F F F F F F Mg Pd F F F F F F Mg Pd F F F F F F Mg Pd F F F F F F Mg Pd F F F F F F Mg Pd F F F", "substrate_atoms": 48, "positions_from_the_learned_potential_A": [[1.29, 2.29, 7.02], [3.56, 0.28, 7.02], [4.89, 3.84, 7.63], [2.42, 1.28, 8.11], [1.44, 4.84, 8.65], [3.54, 2.83, 8.64], [3.47, 0.29, 9.8], [1.39, 2.27, 9.79], [2.5, 3.83, 10.26], [0.03, 1.28, 11.01], [3.74, 3.02, 11.41], [1.25, 4.64, 11.41], [1.19, 2.07, 12.69], [3.68, 0.48, 12.69], [4.9, 3.83, 13.04], [2.43, 1.28, 13.87], [1.48, 4.78, 14.28], [3.52, 2.88, 14.28], [3.46, 0.33, 15.47], [1.41, 2.23, 15.47], [2.5, 3.83, 15.88], [4.84, 1.28, 16.71], [3.75, 3.04, 17.06], [1.25, 4.62, 17.06], [1.19, 2.07, 18.36], [3.68, 0.48, 18.36], [4.9, 3.83, 18.72], [2.43, 1.28, 19.54], [1.48, 4.78, 19.95], [3.52, 2.88, 19.95], [3.46, 0.33, 21.15], [1.41, 2.23, 21.15], [2.5, 3.83, 21.56], [4.84, 1.28, 22.38], [3.75, 3.04, 22.74], [1.25, 4.62, 22.74], [1.19, 2.08, 24.03], [3.69, 0.48, 23.98], [4.88, 3.83, 24.45], [2.42, 1.23, 25.18], [1.56, 4.71, 25.51], [3.6, 2.77, 25.69], [3.55, 0.2, 26.69], [1.48, 2.14, 26.85], [2.59, 3.76, 27.29], [4.8, 1.21, 27.9], [3.73, 2.95, 28.57], [1.21, 4.65, 28.11], [3.65, 0.78, 50.58], [1.25, 5.11, 49.49], [0.44, 2.57, 49.43], [1.95, 3.54, 48.64], [4.38, 0.95, 48.88], [3.66, 4.43, 48.33], [2.82, 1.88, 48.29], [0.31, 1.17, 47.07], [1.25, 3.74, 46.87], [3.6, 3.04, 45.8], [2.74, 0.47, 45.73], [4.4, 1.38, 45.21], [2.05, 3.95, 45.15], [1.22, 2.33, 44.6], [0.48, 4.83, 44.56], [2.79, 4.15, 43.4], [3.67, 1.61, 43.32], [1.17, 0.93, 42.17], [0.43, 3.43, 42.11], [2.07, 4.36, 41.56], [4.4, 1.81, 41.56], [3.57, 0.19, 41.01], [2.83, 2.69, 40.97], [0.34, 2.01, 39.81], [1.34, 4.58, 39.73], [3.65, 3.89, 38.57], [2.78, 1.29, 38.52], [4.41, 2.22, 37.97], [2.08, 4.78, 37.97], [1.24, 3.16, 37.42], [0.37, 0.55, 37.38], [2.81, 4.98, 36.22], [3.69, 2.44, 36.14], [1.19, 1.75, 34.98], [0.45, 4.26, 34.93], [1.96, 0.08, 34.43], [4.42, 2.64, 34.38], [3.6, 1.0, 33.83], [2.84, 3.53, 33.77], [0.36, 2.85, 32.6], [1.23, 0.4, 32.52], [3.77, 4.66, 31.57], [2.98, 2.09, 31.35], [4.5, 3.08, 30.68], [2.15, 0.46, 30.88], [1.45, 3.9, 30.48], [0.67, 1.48, 30.02], [3.22, 0.43, 29.25]], "relaxed_positions_A": [[1.29, 2.29, 7.02], [3.56, 0.28, 7.02], [4.89, 3.84, 7.63], [2.42, 1.28, 8.11], [1.44, 4.84, 8.65], [3.54, 2.83, 8.64], [3.47, 0.29, 9.8], [1.39, 2.27, 9.79], [2.5, 3.83, 10.26], [0.03, 1.28, 11.01], [3.74, 3.02, 11.41], [1.25, 4.64, 11.41], [1.19, 2.07, 12.69], [3.68, 0.48, 12.69], [4.9, 3.83, 13.04], [2.43, 1.28, 13.87], [1.48, 4.78, 14.28], [3.52, 2.88, 14.28], [3.46, 0.33, 15.47], [1.41, 2.23, 15.47], [2.5, 3.83, 15.88], [4.84, 1.28, 16.71], [3.75, 3.04, 17.06], [1.25, 4.62, 17.06], [1.19, 2.07, 18.36], [3.68, 0.48, 18.36], [4.9, 3.83, 18.72], [2.43, 1.28, 19.54], [1.48, 4.78, 19.95], [3.52, 2.88, 19.95], [3.46, 0.33, 21.15], [1.41, 2.23, 21.15], [2.5, 3.83, 21.56], [4.84, 1.28, 22.38], [3.75, 3.04, 22.74], [1.25, 4.62, 22.74], [1.19, 2.08, 24.05], [3.69, 0.48, 24.01], [4.89, 3.83, 24.4], [2.43, 1.25, 25.19], [1.53, 4.74, 25.55], [3.58, 2.81, 25.7], [3.5, 0.26, 26.74], [1.44, 2.19, 26.87], [2.51, 3.81, 27.28], [4.76, 1.28, 27.9], [3.68, 3.01, 28.58], [1.21, 4.72, 28.19], [3.58, 1.0, 50.6], [1.18, 5.33, 49.51], [0.37, 2.79, 49.45], [1.88, 3.77, 48.67], [4.31, 1.17, 48.9], [3.59, 4.65, 48.35], [2.75, 2.1, 48.31], [0.24, 1.39, 47.09], [1.18, 3.96, 46.89], [3.53, 3.27, 45.82], [2.67, 0.69, 45.75], [4.33, 1.61, 45.23], [1.98, 4.17, 45.17], [1.15, 2.56, 44.62], [0.41, 5.05, 44.58], [2.72, 4.37, 43.42], [3.6, 1.83, 43.34], [1.1, 1.15, 42.19], [0.36, 3.66, 42.13], [2.0, 4.58, 41.59], [4.33, 2.03, 41.58], [3.5, 0.42, 41.03], [2.76, 2.91, 40.99], [0.27, 2.23, 39.83], [1.27, 4.8, 39.75], [3.58, 4.12, 38.6], [2.71, 1.52, 38.54], [4.34, 2.45, 37.99], [2.01, 5.0, 37.99], [1.17, 3.38, 37.44], [0.3, 0.77, 37.4], [2.74, 5.2, 36.24], [3.62, 2.66, 36.16], [1.12, 1.98, 35.0], [0.38, 4.48, 34.95], [1.89, 0.31, 34.42], [4.36, 2.86, 34.4], [3.55, 1.22, 33.87], [2.78, 3.74, 33.82], [0.31, 3.08, 32.65], [1.2, 0.66, 32.56], [3.72, 4.79, 31.66], [3.04, 2.25, 31.36], [4.44, 3.3, 30.52], [2.16, 0.64, 30.92], [1.43, 4.08, 30.59], [0.73, 1.67, 30.02], [3.27, 0.48, 29.36]], "largest_force_eV_per_A": 0.057}, "notes_on_the_results": {"warnings": ["MgPdF₆'s bare levels, and so the dipole, are those of its partly filled plane, and may be far from a real surface's. So may the line-up, where the crystals hardly bond."]}, "run_times": ["structure search with the learned potential PET-MAD and D3 (96 atoms): 248 s on 16 vCPUs (AMD EPYC).", "r²SCAN+rVV10 potentials and edges of a bulk crystal in our DFT code, 2 runs (8 to 12 atoms): 5 to 14 s each on 16 vCPUs (AMD EPYC, Intel Xeon).", "HSE06 band edges of a bulk crystal in our DFT code, 2 runs (8 to 12 atoms): 11 to 21 s each on 16 vCPUs (AMD EPYC, Intel Xeon).", "r²SCAN+rVV10 relaxation of a slab in our DFT code, 3 runs (48 to 96 atoms): 39 to 1,116 s each on 16 vCPUs (AMD EPYC, Intel Xeon).", "r²SCAN+rVV10 single point of a slab in our DFT code, 3 runs (48 to 96 atoms): 23 to 217 s each on 16 vCPUs (AMD EPYC, Intel Xeon)."]}